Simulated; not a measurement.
{"series": "Thermal ALD from Ni(PF3)4 and SiH2I2", "what_changes": "the film or its face", "about": "These values are gathered from the members' own records, and the series may have further members that aren't given here. A pair of members is compared in the methods that have both. The methods disagree on it if two put it in opposite orders, each by more than any stated margin, and it's otherwise too close to tell if one is within that margin. Signs are counted likewise. A percentage is null where the mean size is within the margin. Agreement between methods doesn't show that they're right.", "quantities": [{"quantity": "the width of the film's window of self-limited growth up to 400 °C, in K (25 for each temperature in it)", "methods_and_checks": ["Our own mean-field simulations of thermal ALD on one face of the film, every 25 °C from 50 to 650 °C, with rate constants from plane-wave DFT: rev-vdW-DF2's structures and vibrations, and each functional's single points. Doses are 10 Pa of the precursor for 2 s and 100 Pa of each co-reactant for 10 s. optB88-vdW is close kin to rev-vdW-DF2, and RPBE has no dispersion, which can give a molecule a false barrier to landing. The model has only the film's own surface and buries free carbon only where a quantity says so, so it can miss the decomposition that ends a real window. It assumes that by-products never return, so that an uphill cycle can run, that a dose of Si or B limits itself, and that just one layer of a compound film can react in a cycle, and mixes freely. It also assumes that H and a co-reactant's own species don't crowd the precursor's, though in DFT's layers they do. Many windows rest on that, so a note gives rev-vdW-DF2's value with shared crowding where it differs. Each cycle has its own list of steps, whose choice can change a carbon-bearing precursor's growth hundreds of times, and decide whether there is any. A full layer can jam, since a step's products need their whole size in it, which can give a false lack of growth. Growth can be very sensitive to those sizes: making one residue 7% smaller cut one cycle's a hundredfold, and giving fragments that differ only in H their own sizes, in place of one, moved some onsets by over 200 K, in several functionals alike. Growth counts as the film's where it's near its composition, the precursor doesn't go on depositing with its residues, and no one foreign solid stays favoured, with over one atom a nm² of its foreign elements on the face, through all the doses (in unlimited growth, the precursor's) of the last cycle, or of most of the last ones where they swing. One usually is after some dose, so a real film may be impure. Growth doesn't count as self-limited where a longer dose of the precursor, or of a co-reactant with Al or Zn, was found to raise the deposit steeply, to several layers. All four functionals put every checked deposition from a halide, a carbonyl or RuO4 too far uphill, by about half of its enthalpy's mean size, so a lack of growth, or etching, may be false even where they agree. This model missed our pass mark against published processes (70% of each outcome right, and temperatures within 50 K, better than guessing their median and 75% in order). So did an earlier version, whose cases guided its changes. It ran at its own doses, on flat faces, and is fitted to no case, but wasn't built blind to any. Growth counted, self-limited or not, at any temperature that the paper tried, unless one foreign solid stayed favoured. The figures are rev-vdW-DF2's. Its new cases are too few for a pass. Of 6 processes that grew the metal, it grew it in 3, but all of those are just old cases with one more dose. In 6 that grew an oxide or a nitride, it grew no metal, but nothing else either. For 7 precursors, its temperatures of decomposition were a mean 219 K from the published ones (42% of the absolute temperature; +162 K with its sign), or 120 K (23%; +40 K) if their carbon can become graphite, against 85 K for guessing their median. Many of the published ones are only upper bounds, and one is disputed. On the old cases, which are no test of the changes, it grew the metal in 19 of the 24 that did (RPBE in 4, and rev-vdW-DF2 in 2 if every adsorbate crowds every other), and wrongly in 3 of the 11 that didn't. It was off by 78 K (16%; +58 K) in 18 lowest reported temperatures of growth, against 47 K for guessing, and by 267 K (50%; +255 K) in 8 of decomposition, or 126 K (24%; +37 K) with graphite, against 86 K. Temperatures outside 50 to 650 °C count as those ends, and without graphite 9 of the 15 precursors didn't decompose below 650 °C. Most of the processes that grew the metal burn the ligands of Ru, Rh or Ir, and none confirms the model's growth from a chloride, or of a silicide or an aluminide. The model also missed our pass mark on published processes for Co, Cu, Ni, Pt, W and four nitrides, with no silicide or aluminide among them. They were listed beforehand, but the model was then changed after runs on closely related cycles, and a few weren't calculated. In rev-vdW-DF2 it grew the metal in 13 of 15 that did (7 if every adsorbate crowds every other, and 4 in RPBE), though two of those were only a Cu precursor's own decomposition. The count stayed at 13 until more of nitrogen's steps were added, which made it 14, but that came after these results had been seen, so the gain is no test. It grew the metal in just 2 of 12 more that had been set aside as poorer tests. It grew a conducting nitride in 2 of 10 that did, and only from 450 °C. Of 28 that gave an oxide, another nitride or nothing, it wrongly grew the conductor in 11 (4 with that crowding), and nothing in 14. With O₂ or O₃ as the only co-reactant, all 12 processes of Co, Cu, Ni and W really gave oxides, but it gave the metal in 7. It was off by a mean 122 K (23% of the absolute temperature; +89 K with its sign) in 11 lowest reported temperatures of growth, most of all on the nitrides, against 79 K for guessing their median. In 11 temperatures of decomposition, many only bounds and none on Cu or Ni, it was off by 264 K (51%; +264 K), or 135 K (26%; +84 K) with graphite, against 66 K. Those figures count as 650 °C the 2 that didn't grow below that, and the 7 that didn't decompose (1 with graphite)."], "members": [{"member": "NiSi(010)", "rev-vdW-DF2": 0.0, "r²SCAN+rVV10": 0.0, "optB88-vdW": 0.0, "RPBE": 0.0}, {"member": "NiSi(111)", "rev-vdW-DF2": 0.0, "r²SCAN+rVV10": 0.0, "optB88-vdW": 0.0, "RPBE": 0.0}, {"member": "NiSi₂(111)", "rev-vdW-DF2": 0.0, "r²SCAN+rVV10": 0.0, "optB88-vdW": 0.0, "RPBE": 0.0}, {"member": "δ-Ni₂Si(100)", "note": "Any metal from the precursor by itself grows at this compound face's rates, though it would soon cover the face, so such growth may be false. Growth counts as self-limited at 125 °C in optB88-vdW, though it's unlimited at a lower temperature. Only thresholds tell the two apart, so it may still rise in step with the dose. Near or below the simulated amounts of Si*, DFT's layers rebuild the face or react, so their saturation is unsure, and a real face may go on reacting.", "rev-vdW-DF2": 0.0, "r²SCAN+rVV10": 0.0, "optB88-vdW": 0.0, "RPBE": 0.0}], "agreement": {"margin": 25.0, "all methods but RPBE": {"on_each_member's_sign": {"agree": 0, "disagree": 0, "too_close_to_tell": 4}, "on_each_pair's_order": {"agree": 0, "disagree": 0, "too_close_to_tell": 6}}, "all methods": {"on_each_member's_sign": {"agree": 0, "disagree": 0, "too_close_to_tell": 4}, "on_each_pair's_order": {"agree": 0, "disagree": 0, "too_close_to_tell": 6}}, "r²SCAN+rVV10 against rev-vdW-DF2": {"on_each_member's_sign": {"agree": 0, "disagree": 0, "too_close_to_tell": 4}, "on_each_pair's_order": {"agree": 0, "disagree": 0, "too_close_to_tell": 6}, "mean_difference": 0.0, "mean_absolute_difference_as_percent_of_the_mean_size": null, "mean_absolute_difference_in_changes_between_members_as_percent_of_their_mean_size": null}, "optB88-vdW against rev-vdW-DF2": {"on_each_member's_sign": {"agree": 0, "disagree": 0, "too_close_to_tell": 4}, "on_each_pair's_order": {"agree": 0, "disagree": 0, "too_close_to_tell": 6}, "mean_difference": 0.0, "mean_absolute_difference_as_percent_of_the_mean_size": null, "mean_absolute_difference_in_changes_between_members_as_percent_of_their_mean_size": null}, "RPBE against rev-vdW-DF2": {"on_each_member's_sign": {"agree": 0, "disagree": 0, "too_close_to_tell": 4}, "on_each_pair's_order": {"agree": 0, "disagree": 0, "too_close_to_tell": 6}, "mean_difference": 0.0, "mean_absolute_difference_as_percent_of_the_mean_size": null, "mean_absolute_difference_in_changes_between_members_as_percent_of_their_mean_size": null}}}]}